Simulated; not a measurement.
{"property": "segregation of a dopant, solute or vacancy to a planar fault", "host": "GaSb", "host_structure": "zinc-blende", "fault": "coherent twin boundary on (1 1 1)", "guest": "C on a site of Sb, at a charge of −1", "series": ["Guests on sites of Sb at the coherent twin boundary on (1 1 1) in zinc-blende GaSb"], "definition": "A segregation energy is that of the cell with the guest at a site, less that with it at the reference, 8.4 Å from the fault's middle. A negative one means that the fault binds the guest. The twin is a rotated one, which keeps the crystal's polarity. The cell has a uniform background of opposite charge, and no free carriers. The record is for this charge alone, which needn't be the stable one. The fault is polar: in r²SCAN an electron's potential energy steps by −0.009 eV across it, as the height rises towards the cation face. So a negative guest lies 0.009 eV higher anywhere below the fault, until free carriers screen the step. Its energies are shifted to count from the crystal on the other side, with the repeated cell's own field taken out. Every method takes r²SCAN's step, so they agree more than they otherwise would.", "method": "r²SCAN, with plane waves and PAW, in a fixed periodic cell of 240 sites, in which the faults lie 18 Å apart and the guest 15.0 Å from its images. The learned potential PET-MAD, which knows no charge, relaxed 20 starts, with the guest or its neighbours pushed off each site. r²SCAN relaxed every atom, from each ideal site, shaken and without symmetry. The plane waves faded out smoothly about a cutoff of 390 eV, with Gaussian smearing of 0.01 eV, and energies are taken to zero width. The k-mesh was 2×2×1, shifted off Γ. The DFT code's search for lower electronic states ran on each final structure, and included magnetic ones. HSE06 and PBEsol repeated the main sites as single points on r²SCAN's structures, at 390 and 390 eV. The structures were scaled by 0.997 for PBEsol, which brings the pure host to that functional's own volume. There is no spin–orbit coupling, and no vibration or temperature. Neighbours are listed out to 3.24 Å, or to 1.22 times the nearest one's distance if that is more.", "known_errors": "No segregation energy has been checked against a measurement. Wider or longer cells moved ten guests' energies by 0.003 eV (3%) on average, and at most by 0.019. A search with about three times the starts, and harder shakes, changed one of 32 cases drawn at random by over 0.01 eV: an interstitial H, by 0.08. None of those guests had a lone pair.", "segregation_energy_on_the_site_nearest_the_fault's_middle_eV": {"r2SCAN": 0.064, "HSE06": 0.049, "PBEsol": 0.05}, "agreement": "The methods agree on the sign. They span 0.015, or 28% of their mean size.", "lowest_site_near_the_fault": {"height_ang": 4.88, "segregation_energy_eV": {"r2SCAN": 0.006, "HSE06": 0.004, "PBEsol": 0.003}}, "sites": [{"height_ang": 1.34, "segregation_energy_eV": {"r2SCAN": 0.064, "HSE06": 0.049, "PBEsol": 0.05}, "r2SCAN": {"without_the_guest": {"stacking": "hexagonal", "neighbours_ang": "3 Ga at 2.656, 1 Ga at 2.672", "bader_charge_e": -0.38}, "neighbours_ang": "3 Ga at 2.070, 1 Ga at 2.082", "move_off_the_site_ang": 0.0, "bader_charge_e": -1.38, "gap_on_a_mesh_that_misses_the_band_edges_eV": 1.01}}, {"height_ang": -2.22, "segregation_energy_eV": {"r2SCAN": 0.022, "HSE06": 0.018, "PBEsol": 0.021}, "r2SCAN": {"without_the_guest": {"stacking": "cubic", "neighbours_ang": "4 Ga at 2.656", "bader_charge_e": -0.38}, "neighbours_ang": "1 Ga at 2.067, 3 Ga at 2.073", "move_off_the_site_ang": 0.0, "bader_charge_e": -1.38, "gap_on_a_mesh_that_misses_the_band_edges_eV": 1.03}}, {"height_ang": 4.88, "segregation_energy_eV": {"r2SCAN": 0.006, "HSE06": 0.004, "PBEsol": 0.003}, "r2SCAN": {"without_the_guest": {"stacking": "cubic", "neighbours_ang": "4 Ga at 2.654", "bader_charge_e": -0.38}, "neighbours_ang": "4 Ga at 2.072", "move_off_the_site_ang": 0.01, "bader_charge_e": -1.38, "gap_on_a_mesh_that_misses_the_band_edges_eV": 1.03}}, {"height_ang": -5.76, "segregation_energy_eV": {"r2SCAN": 0.005}, "r2SCAN": {"without_the_guest": {"stacking": "cubic", "neighbours_ang": "4 Ga at 2.655", "bader_charge_e": -0.38}, "neighbours_ang": "2 Ga at 2.071, 2 Ga at 2.074", "move_off_the_site_ang": 0.0, "bader_charge_e": -1.38, "gap_on_a_mesh_that_misses_the_band_edges_eV": 1.04}}, {"height_ang": 8.42, "role": "the reference", "stands_at_eV": 0.0, "r2SCAN": {"without_the_guest": {"stacking": "cubic", "neighbours_ang": "4 Ga at 2.655", "bader_charge_e": -0.38}, "neighbours_ang": "2 Ga at 2.071, 2 Ga at 2.074", "move_off_the_site_ang": 0.01, "bader_charge_e": -1.38, "gap_on_a_mesh_that_misses_the_band_edges_eV": 1.04}}], "clean_fault_r2SCAN": {"energy_mJ_per_m2": 21.5, "expansion_along_the_normal_ang": 0.014, "volume_for_each_site_ang3": 28.85}, "perfect_crystal_r2SCAN": {"space_group": "F-43m (216)", "unstrained_cell_to_which_the_indices_refer": {"a_ang": 6.132, "b_ang": 6.132, "c_ang": 6.132, "alpha": 90.0, "beta": 90.0, "gamma": 90.0}, "bulk_modulus_at_fixed_shape_and_sites_GPa": 54, "unstrained_gap_eV": 0.42}, "structures_r2SCAN": {"about": "The atoms are those nearest the guest, in Å from it, with z along the fault's normal.", "cell_ang": [[13.009, -7.511, 0.0], [0.0, 15.021, 0.0], [0.0, 0.0, 35.433]], "at_a_height_of_1.34_ang": ["C 0.000 0.000 0.000", "Ga 1.691 0.976 0.684", "Ga -0.001 -1.954 0.685", "Ga -1.693 0.976 0.685", "Ga 0.001 0.000 -2.082", "Sb 2.100 1.212 3.388", "Sb 0.001 -2.423 3.389", "Sb -2.098 1.212 3.389", "Sb 2.093 3.624 0.005", "Sb 4.186 0.000 0.005", "Sb -2.092 -3.625 0.005", "Sb -4.186 0.000 0.005", "Sb 2.092 -3.627 0.005", "Sb -2.095 3.625 0.005", "Sb 2.086 1.204 -3.429", "Sb -2.085 1.204 -3.430", "Sb 0.000 -2.408 -3.430"], "at_the_reference": ["C 0.000 0.000 0.000", "Ga -0.001 0.000 -2.069", "Ga 1.693 0.978 0.687", "Ga -0.002 -1.957 0.687", "Ga -1.695 0.978 0.687", "Sb -2.082 -1.202 -3.404", "Sb 2.081 -1.202 -3.404", "Sb 0.000 2.403 -3.404", "Sb 2.098 1.212 3.396", "Sb -0.001 -2.423 3.396", "Sb -2.100 1.212 3.396", "Sb 2.101 3.622 0.013", "Sb 4.188 0.009 0.013", "Sb -2.087 -3.631 0.013", "Sb 2.086 -3.632 0.013", "Sb -4.188 0.009 0.013", "Sb -2.103 3.623 0.013"]}, "run_times": ["r²SCAN relaxation of the perfect crystal, in the DFT code (2 atoms): 9 s on 8 vCPUs (AMD EPYC).", "r²SCAN relaxation of a fault, with single points of it and of the perfect crystal, in the DFT code, 2 runs (20 to 40 atoms): 244 to 371 s each on 16 vCPUs (AMD EPYC, Intel Xeon).", "a search of a guest's sites and forms on the learned potential PET-MAD (240 atoms): 92 s on 16 vCPUs (Intel Xeon).", "r²SCAN runs of the wide cell without a guest, in the DFT code, 2 runs (240 atoms): 74 to 748 s each on 16 vCPUs (Intel Xeon).", "r²SCAN relaxation and single point of a guest at one site, in the DFT code, 5 runs (240 atoms): 1,257 to 2,144 s each on 16 vCPUs (AMD EPYC, Intel Xeon).", "HSE06 single points on r²SCAN's structures, in the DFT code (240 atoms): 204 s on one H100.", "PBEsol search for the perfect crystal's volume, in the DFT code (2 atoms): 5 s on 8 vCPUs (AMD EPYC).", "PBEsol single points on r²SCAN's structures, in the DFT code, 4 runs (240 atoms): 20 to 21 s each on one H100."]}